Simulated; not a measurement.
{"material": "R-3m KBiS₂(10-14) on Fd-3m Ge(110)", "family": "junctions of semiconductors and insulators", "design": {"substrate": "Ge", "film": "KBiS2", "fit": 1}, "method": "One abrupt interface between two stoichiometric slabs in vacuum, at 0 K, with the film strained to the substrate. Indices are on the axes of each space group's standard setting. Each crystal was relaxed beforehand in r²SCAN+rVV10 in VASP. The learned potential PET-MAD ranked its faces and endings, and with D3 chose the arrangement, and but for magnetic metals and some other magnets set the film's thinning and inner displacements and each slab's far face, which DFT holds as they are. r²SCAN+rVV10 in our DFT code (PAW, 480 eV, dipole correction) relaxed up to 6 Å on each side of the interface, and the same atoms of each slab alone, for up to three pairs of endings. The values are those of the pair with the highest work of separation less the cost of its two cuts, which is the potential's less what the bare slabs gain in DFT. Band edges are those of the unstrained bulk crystals in HSE06, plus any spin–orbit shift, lined up by the atoms' potentials in each slab's middle, and followed to the interface along any field there. The spin–orbit shifts of KBiS₂ are HSE06's own, on that build. They're how far the whole zone's edges move, against the mean potential, when the coupling is turned on. The spin–orbit shifts of Ge are from r²SCAN in VASP. A bare slab's levels follow its field only until a band edge reaches the Fermi level, but the dipole follows it all the way, as the joined cell's levels do.", "check_against_measurements": {"summary": "The valence offsets were compared with published measurements on 103 pairs, whatever face was measured, and the conduction offsets on 40, many of them derived from measured gaps. They were 0.91 and 0.93 eV off (root mean square). Half of the valence offsets were within 0.38 eV, but 19 missed by over 1 eV, and the worst by 3.9 eV. Sorted afterwards, those with a face that is said to be made neutral by a partly filled plane, or with a warning of a field, did no better than predicting no change, and those with a gap of over 6 eV were about 1.2 eV off. The work and the dipole are unchecked. About a fifth of the library was added after this comparison: most of its magnets, ordered alloys and semimetals, every crystal of over 24 atoms, and those with Pr, Nd or a noble gas.", "properties": {"valence offset": {"bar": "missed, with a mean error in a change of 0.92 eV, against a bar of 0.35 and 1.76 for predicting no change", "least_change_taken_as_resolved": "0.95 eV"}, "conduction offset": {"bar": "missed, with a mean error in a change of 0.70 eV, against a bar of 0.35 and 1.42 for predicting no change", "least_change_taken_as_resolved": "0.95 eV"}}}, "known_limit": "Our DFT code often warns that a k-mesh, which is shifted off Γ, lacks the crystal's symmetry. For 107 bulk crystals with that warning, the HSE06 gaps were within 0.1 eV of VASP's. Its effect on the slabs is untested.", "warnings": ["Nothing tests how far the two crystals would react in time, or whether this interface could be grown. Other faces, endings or oxygen contents can give very different values."], "caution": "Some of these results are doubtful; see the notes after them.", "substrate": {"formula": "Ge", "space_group": "Fd-3m", "lattice_lengths_A": [5.658, 5.658, 5.658], "face": "(110)", "cells_in_the_ending": 1, "outer_planes_before_relaxing": "Ge₂, Ge₂ at 2.0 Å", "hse06_gap_eV": 0.67, "r2scan_rvv10_gap_without_spin_orbit_coupling_eV": 0.44, "spin_orbit_coupling_included": true, "bare_ionisation_energy_eV": 4.66, "bare_electron_affinity_eV": 3.99}, "film": {"formula": "KBiS2", "space_group": "R-3m", "lattice_lengths_A": [4.108, 4.108, 22.064], "face": "(10-14)", "cells_in_the_ending": 1, "outer_planes_before_relaxing": "KBiS₂, KBiS₂ at 3.1 Å", "on_the_relaxed_bare_face": "each element's outermost atom lies at a depth of 0.0 Å for K, 0.1 Å for S and 0.3 Å for Bi", "note": "The lattice lengths are the unstrained crystal's, and the bare levels the strained film's.", "hse06_gap_eV": 1.55, "r2scan_rvv10_gap_without_spin_orbit_coupling_eV": 1.78, "spin_orbit_coupling_included": true, "bare_ionisation_energy_eV": 4.95, "bare_electron_affinity_eV": 3.4}, "fit": "2 cells of KBiS₂(10-14) on 3 of Ge(110), with [1-210] along [1-10], in 67.9 Å² and 128 atoms; the film is strained by −2.6% and −3.0% in the plane and +1.0% along its normal", "values": {"valence_offset_eV": -1.23, "conduction_offset_eV": -0.35, "work_of_separation_J_per_m2": 0.67, "shortest_distance_across_A": 2.32, "interface_dipole_eV": -0.89, "alignment": "staggered (type II), with the lower conduction edge in KBiS₂ and the higher valence edge in Ge"}, "standard_errors": {}, "definitions": {"valence_offset_eV": "The film's valence edge less the substrate's.", "conduction_offset_eV": "The film's conduction edge less the substrate's.", "work_of_separation_J_per_m2": "The energy to part the interface into two relaxed slabs, with the film still strained.", "shortest_distance_across_A": "The shortest distance between an atom of the substrate and one of the film.", "interface_dipole_eV": "How far joining raises the film's levels against the substrate's, from where a common vacuum level puts them."}, "search": ["the learned potential PET-MAD, with D3's dispersion, relaxed 32 placings, and has a work of separation of 0.84 J/m² for this one", "Ge ends, before relaxing and in one cell of its face, in Ge₂, Ge₂ at 2.0 Å", "KBiS₂ ends, before relaxing and in one cell of its face, in KBiS₂, KBiS₂ at 3.1 Å", "the far face of Ge, away from the interface, is capped with hydrogen, which the count of atoms includes"], "other_endings": [], "bonding": "shortest distance across 2.32 Å (S–Ge, the film's atom first); contacts within 1.17 times their covalent radii and 0.7 Å of both atoms' shortest: S–Ge 2.9 per nm² at 2.32 Å, Bi–Ge 2.9 per nm² at 2.85–2.86 Å, K–Ge 2.9 per nm² at 3.23–3.72 Å", "structure": {"cell_A": [[4.001, 0.0, 0.0], [0.0, 16.974, 0.0], [0.0, 0.0, 56.0]], "symbols": "Ge Ge Ge Ge Ge Ge Ge Ge Ge Ge Ge Ge Ge Ge Ge Ge Ge Ge Ge Ge Ge Ge H H Ge Ge Ge Ge Ge Ge Ge Ge Ge Ge Ge Ge Ge Ge Ge Ge Ge Ge Ge Ge Ge Ge H H Ge Ge Ge Ge Ge Ge Ge Ge Ge Ge Ge Ge Ge Ge Ge Ge Ge Ge Ge Ge Ge Ge H H S K Bi S S K Bi S S K Bi S S K Bi S S K Bi S S K Bi S S K Bi S S K Bi S S K Bi S S K Bi S S K Bi S S K Bi S S K Bi S S K Bi S", "substrate_atoms": 72, "positions_from_the_learned_potential_A": [[2.0, 4.23, 7.93], [0.0, 2.85, 7.93], [0.0, 1.42, 9.9], [2.0, 0.0, 9.9], [2.0, 4.25, 11.9], [0.0, 2.83, 11.9], [0.0, 1.41, 13.9], [2.0, 5.66, 13.9], [2.0, 4.24, 15.9], [0.0, 2.83, 15.9], [0.0, 1.41, 17.9], [2.0, 0.0, 17.9], [2.0, 4.24, 19.9], [0.0, 2.83, 19.9], [0.0, 1.41, 21.9], [2.0, 5.66, 21.9], [1.99, 4.23, 23.91], [3.99, 2.79, 23.95], [3.94, 1.32, 25.93], [1.97, 16.86, 25.98], [1.69, 4.39, 27.85], [3.66, 2.95, 27.78], [2.0, 5.14, 6.68], [0.01, 1.94, 6.69], [2.0, 9.89, 7.93], [0.0, 8.51, 7.93], [0.0, 7.08, 9.9], [2.0, 5.66, 9.9], [2.0, 9.9, 11.9], [0.0, 8.49, 11.9], [0.0, 7.07, 13.9], [2.0, 11.32, 13.9], [2.0, 9.9, 15.9], [0.0, 8.49, 15.9], [0.0, 7.07, 17.9], [2.0, 5.66, 17.9], [2.0, 9.9, 19.9], [0.0, 8.49, 19.9], [0.0, 7.07, 21.9], [2.0, 11.32, 21.9], [2.01, 9.94, 23.92], [4.0, 8.52, 23.88], [3.96, 7.14, 25.88], [1.92, 5.74, 25.83], [2.18, 9.69, 27.79], [0.13, 8.22, 28.05], [2.0, 10.79, 6.68], [0.01, 7.6, 6.69], [2.0, 15.55, 7.93], [0.0, 14.17, 7.93], [0.0, 12.73, 9.9], [2.0, 11.32, 9.9], [2.0, 15.56, 11.9], [0.0, 14.14, 11.9], [0.0, 12.73, 13.9], [2.0, 16.97, 13.9], [2.0, 15.56, 15.9], [0.0, 14.14, 15.9], [0.0, 12.73, 17.9], [2.0, 11.32, 17.9], [2.0, 15.56, 19.9], [0.0, 14.14, 19.9], [0.0, 12.73, 21.9], [2.0, 0.0, 21.9], [2.0, 15.55, 23.91], [0.01, 14.13, 23.93], [0.11, 12.75, 25.97], [2.1, 11.33, 25.94], [2.21, 15.68, 28.12], [0.22, 14.22, 27.92], [2.0, 16.45, 6.68], [0.01, 13.26, 6.69], [2.93, 0.13, 49.17], [0.93, 2.44, 49.32], [0.92, 6.8, 49.0], [2.93, 4.7, 48.88], [0.93, 6.77, 46.38], [2.93, 0.57, 46.09], [2.93, 4.72, 46.2], [0.93, 2.84, 45.96], [2.93, 4.9, 43.24], [0.93, 7.19, 43.07], [0.93, 2.95, 43.07], [2.93, 0.99, 42.9], [0.93, 3.03, 40.22], [2.93, 5.32, 40.05], [2.93, 1.08, 40.05], [0.93, 7.61, 39.88], [2.93, 1.16, 37.2], [0.93, 3.45, 37.03], [0.93, 7.69, 37.03], [2.93, 5.74, 36.86], [0.96, 7.78, 34.19], [2.94, 1.55, 34.05], [3.04, 5.76, 34.0], [0.99, 3.85, 33.76], [3.21, 6.12, 31.2], [1.08, 8.5, 31.1], [1.32, 4.33, 30.68], [3.28, 2.29, 29.96], [2.93, 8.61, 49.17], [0.93, 10.92, 49.32], [0.92, 15.28, 49.0], [2.93, 13.19, 48.88], [0.93, 15.25, 46.38], [2.93, 9.06, 46.09], [2.93, 13.21, 46.2], [0.93, 11.32, 45.96], [2.93, 13.39, 43.24], [0.93, 15.68, 43.07], [0.93, 11.43, 43.07], [2.93, 9.48, 42.9], [0.93, 11.52, 40.22], [2.93, 13.81, 40.05], [2.93, 9.56, 40.05], [0.93, 16.09, 39.88], [2.93, 9.65, 37.2], [0.93, 11.94, 37.03], [0.93, 16.18, 37.03], [2.93, 14.22, 36.86], [0.9, 16.25, 34.18], [2.91, 10.09, 34.12], [2.82, 14.18, 33.99], [0.87, 12.29, 33.84], [2.58, 14.46, 31.23], [0.71, 16.78, 30.86], [0.5, 12.78, 30.35], [2.52, 10.82, 29.76]], "relaxed_positions_A": [[2.0, 4.23, 7.93], [0.0, 2.85, 7.93], [0.0, 1.42, 9.9], [2.0, 0.0, 9.9], [2.0, 4.25, 11.9], [0.0, 2.83, 11.9], [0.0, 1.41, 13.9], [2.0, 5.66, 13.9], [2.0, 4.24, 15.9], [0.0, 2.83, 15.9], [0.0, 1.41, 17.9], [2.0, 0.0, 17.9], [2.0, 4.24, 19.9], [0.0, 2.83, 19.9], [0.0, 1.41, 21.9], [2.0, 5.66, 21.9], [2.0, 4.24, 23.92], [4.0, 2.81, 23.93], [3.96, 1.38, 25.94], [1.99, 16.94, 25.89], [1.65, 4.39, 27.87], [3.63, 2.98, 27.78], [2.0, 5.14, 6.68], [0.01, 1.94, 6.69], [2.0, 9.89, 7.93], [0.0, 8.51, 7.93], [0.0, 7.08, 9.9], [2.0, 5.66, 9.9], [2.0, 9.9, 11.9], [0.0, 8.49, 11.9], [0.0, 7.07, 13.9], [2.0, 11.32, 13.9], [2.0, 9.9, 15.9], [0.0, 8.49, 15.9], [0.0, 7.07, 17.9], [2.0, 5.66, 17.9], [2.0, 9.9, 19.9], [0.0, 8.49, 19.9], [0.0, 7.07, 21.9], [2.0, 11.32, 21.9], [1.99, 9.93, 23.92], [3.98, 8.52, 23.88], [3.94, 7.14, 25.87], [1.91, 5.73, 25.85], [2.19, 9.69, 27.88], [0.13, 8.24, 28.02], [2.0, 10.79, 6.68], [0.01, 7.6, 6.69], [2.0, 15.55, 7.93], [0.0, 14.17, 7.93], [0.0, 12.73, 9.9], [2.0, 11.32, 9.9], [2.0, 15.56, 11.9], [0.0, 14.14, 11.9], [0.0, 12.73, 13.9], [2.0, 16.97, 13.9], [2.0, 15.56, 15.9], [0.0, 14.14, 15.9], [0.0, 12.73, 17.9], [2.0, 11.32, 17.9], [2.0, 15.56, 19.9], [0.0, 14.14, 19.9], [0.0, 12.73, 21.9], [2.0, 0.0, 21.9], [2.0, 15.52, 23.88], [0.01, 14.12, 23.93], [0.08, 12.7, 25.94], [2.08, 11.27, 25.99], [2.21, 15.31, 27.69], [0.23, 14.0, 28.07], [2.0, 16.45, 6.68], [0.01, 13.26, 6.69], [2.94, 0.17, 49.16], [0.94, 2.48, 49.3], [0.93, 6.84, 48.99], [2.94, 4.74, 48.87], [0.94, 6.81, 46.36], [2.94, 0.61, 46.07], [2.94, 4.77, 46.19], [0.94, 2.88, 45.95], [2.94, 4.94, 43.23], [0.94, 7.24, 43.06], [0.94, 2.99, 43.06], [2.94, 1.03, 42.89], [0.94, 3.08, 40.21], [2.94, 5.37, 40.04], [2.94, 1.12, 40.04], [0.94, 7.65, 39.87], [2.94, 1.21, 37.19], [0.94, 3.5, 37.02], [0.94, 7.74, 37.02], [2.94, 5.78, 36.85], [0.97, 7.81, 34.17], [2.95, 1.61, 34.04], [3.03, 5.79, 34.03], [0.99, 3.89, 33.81], [3.23, 6.02, 31.17], [1.1, 8.37, 31.09], [1.36, 4.23, 30.7], [3.23, 2.15, 29.9], [2.94, 8.66, 49.16], [0.94, 10.97, 49.3], [0.93, 15.33, 48.99], [2.94, 13.23, 48.87], [0.94, 15.3, 46.36], [2.94, 9.1, 46.07], [2.94, 13.25, 46.19], [0.94, 11.37, 45.95], [2.94, 13.43, 43.23], [0.94, 15.72, 43.06], [0.94, 11.48, 43.06], [2.94, 9.52, 42.89], [0.94, 11.56, 40.21], [2.94, 13.85, 40.04], [2.94, 9.61, 40.04], [0.94, 16.14, 39.87], [2.94, 9.69, 37.19], [0.94, 11.98, 37.02], [0.94, 16.22, 37.02], [2.94, 14.27, 36.85], [0.91, 16.29, 34.12], [2.93, 10.12, 34.08], [2.85, 14.28, 34.0], [0.89, 12.37, 33.75], [2.66, 14.51, 31.19], [0.88, 16.83, 30.82], [0.62, 12.71, 30.6], [2.58, 10.77, 29.9]], "largest_force_eV_per_A": 0.071}, "notes_on_the_results": {"warnings": ["The joined cell has next to no gap in r²SCAN, so the offsets depend on how the states there are filled.", "The comparison with measurements had no search of the whole zone, and took every spin–orbit shift from r²SCAN, so it doesn't test how the edges of KBiS₂ are found here."]}, "run_times": ["structure search with the learned potential PET-MAD and D3 (128 atoms): 196 s on 16 vCPUs (AMD EPYC).", "r²SCAN+rVV10 potentials and edges of a bulk crystal in our DFT code, 2 runs (2 to 4 atoms): 3 to 5 s each on 16 vCPUs (AMD EPYC).", "HSE06 band edges of a bulk crystal in our DFT code, 2 runs (2 to 4 atoms): 4 to 7 s each on 16 vCPUs (AMD EPYC).", "r²SCAN+rVV10 relaxation of a slab in our DFT code, 3 runs (56 to 128 atoms): 70 to 855 s each on 16 vCPUs (AMD EPYC).", "r²SCAN+rVV10 single point of a slab in our DFT code, 3 runs (56 to 128 atoms): 26 to 286 s each on 16 vCPUs (AMD EPYC, Intel Xeon).", "HSE06 band edges of Ge, at listed points and over the zone, in our DFT code (2 atoms): 8 s on 16 vCPUs (AMD EPYC).", "HSE06 band edges of KBiS₂, at listed points and over the zone, in our DFT code (4 atoms): 15 s on 16 vCPUs (AMD EPYC).", "HSE06 band edges of KBiS₂ over the zone, without and with spin–orbit coupling, each started from r²SCAN, in our DFT code (4 atoms): 42 s on 16 vCPUs (Intel Xeon)."]}